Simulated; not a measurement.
{"material": "amorphous Ge₂₆As₁₈Si₁₀S₄₆", "family": "chalcogenide glasses", "design": {"Ge": 26, "As": 18, "Sb": 0, "Si": 10, "Ga": 0, "chalcogens": {"S": 100}}, "nominal_atomic_percent": {"Ge": 26, "As": 18, "Si": 10, "S": 46.0}, "method": "One small cell of this glass, which a learned potential quenched from the melt. r²SCAN-D3 in the DFT code relaxed the atoms without spin, in a cell whose volume the potential had set, and HSE06 was run on the result. A gap lies between a cell's highest filled and lowest empty levels at Γ. The gap without tail states leaves about four orbitals per hundred atoms out of each band. The formation energy is from the elements' crystals, with no correction. The quench is many orders of magnitude faster than any real melt's, and the glass has no hydrogen or pores, so a deposited film may be denser or lighter. This composition may crystallise or unmix when it is really melted. In tests r²SCAN-D3 lowered the potential's resting cells by 20 to 75 meV/atom, so the potential's structures are approximate.", "check_against_measurements": "None of these values has been checked against measurements.", "atoms_in_the_cell": {"As": 14, "Ge": 20, "S": 36, "Si": 8}, "shows_crystalline_order": false, "formation_energy_ev_per_atom": -0.251, "r2scan_gap_ev": 0.55, "r2scan_gap_without_tail_states_ev": 1.736, "hse06_gap_ev": 0.833, "hse06_gap_without_tail_states_ev": 2.15, "relaxation": {"converged": true, "steps": 23, "energy_change_ev": -1.571, "largest_force_left_ev_per_angstrom": 0.039}, "structure_from_the_learned_potential": {"cubic_cell_side_angstrom": 12.714, "positions_angstrom": {"As": [[7.345, 11.333, 5.641], [9.908, 7.095, 5.662], [7.325, 5.003, 7.946], [5.488, 10.675, 7.1], [3.032, 3.535, 2.754], [2.211, 1.961, 4.36], [9.712, 4.607, 5.453], [11.219, 4.428, 3.451], [6.111, 6.369, 0.391], [0.352, 1.514, 2.904], [6.967, 4.593, 1.982], [1.548, 2.581, 0.97], [12.005, 10.134, 3.386], [4.324, 9.554, 5.252]], "Ge": [[7.419, 0.781, 0.003], [6.415, 9.31, 3.922], [7.18, 1.277, 5.332], [9.228, 9.949, 9.688], [10.82, 6.841, 3.404], [6.317, 3.628, 6.073], [5.314, 2.768, 2.163], [1.519, 7.22, 11.324], [6.409, 5.329, 4.262], [10.164, 8.925, 0.627], [3.164, 0.866, 0.344], [4.182, 7.216, 6.324], [4.569, 3.187, 8.785], [2.336, 6.6, 0.968], [9.004, 11.461, 7.517], [7.549, 7.37, 5.012], [4.365, 0.208, 6.778], [5.404, 8.459, 1.679], [12.467, 3.816, 11.11], [9.465, 3.933, 1.773]], "S": [[5.373, 1.053, 9.025], [4.353, 6.18, 4.213], [11.466, 1.748, 10.841], [12.709, 7.989, 3.056], [2.374, 12.637, 7.943], [1.926, 6.077, 9.36], [12.166, 8.402, 8.137], [4.139, 5.365, 0.148], [0.473, 5.532, 6.359], [9.435, 1.515, 4.65], [2.716, 2.819, 9.973], [11.229, 10.762, 10.553], [11.015, 11.742, 6.474], [11.199, 5.009, 8.902], [8.927, 1.014, 8.057], [3.366, 12.077, 2.004], [12.152, 2.194, 6.863], [12.681, 11.053, 1.411], [9.691, 1.688, 1.244], [10.365, 4.561, 12.396], [6.57, 7.116, 7.121], [8.528, 8.335, 11.593], [8.028, 2.288, 11.076], [3.158, 8.56, 1.738], [5.551, 10.062, 0.064], [1.644, 9.392, 10.676], [2.836, 12.279, 11.271], [1.125, 10.98, 4.424], [4.112, 3.515, 6.638], [11.925, 7.308, 11.386], [9.173, 7.229, 1.972], [8.65, 10.609, 1.387], [6.178, 1.021, 3.236], [5.771, 4.855, 9.578], [7.833, 11.504, 10.801], [5.089, 2.013, 12.708]], "Si": [[3.264, 0.798, 9.629], [7.596, 10.106, 12.357], [9.89, 2.517, 11.982], [11.569, 4.247, 6.89], [10.363, 1.058, 6.498], [1.36, 12.107, 2.644], [12.341, 9.023, 10.196], [0.117, 6.356, 8.307]]}}, "structure_relaxed_by_dft": {"cubic_cell_side_angstrom": 12.714, "positions_angstrom": {"As": [[7.579, 11.133, 5.605], [10.008, 7.172, 5.831], [7.328, 4.797, 7.73], [5.894, 10.364, 7.158], [2.595, 4.218, 2.157], [1.195, 3.614, 4.101], [9.996, 4.703, 5.435], [11.597, 4.645, 3.467], [6.248, 6.331, 0.503], [0.115, 1.802, 2.754], [6.812, 4.318, 1.882], [1.178, 2.741, 0.752], [11.966, 10.38, 3.407], [4.434, 9.405, 5.407]], "Ge": [[7.439, 0.663, 12.689], [6.442, 9.172, 4.046], [7.233, 0.983, 5.086], [9.146, 9.787, 9.749], [11.044, 7.042, 3.624], [6.439, 3.351, 5.835], [5.049, 2.568, 2.47], [1.355, 7.217, 11.612], [6.558, 5.166, 4.124], [10.118, 9.024, 0.848], [3.0, 1.102, 0.248], [4.282, 6.968, 6.299], [4.423, 3.09, 8.464], [2.597, 6.452, 0.934], [9.192, 11.545, 7.614], [7.747, 7.193, 4.865], [4.665, 12.574, 6.848], [5.427, 8.337, 1.81], [12.389, 3.881, 11.408], [9.447, 3.596, 1.982]], "S": [[5.266, 1.009, 9.031], [4.507, 6.03, 4.11], [11.498, 1.848, 10.724], [0.123, 8.278, 3.175], [2.549, 12.169, 7.853], [1.915, 6.084, 9.714], [12.366, 8.496, 8.324], [4.29, 5.889, 12.259], [0.685, 5.639, 6.607], [9.497, 1.464, 4.61], [2.481, 2.716, 9.494], [11.122, 10.744, 10.66], [11.231, 11.834, 6.642], [11.202, 5.144, 8.918], [8.946, 1.129, 7.958], [3.228, 12.405, 1.982], [12.262, 2.283, 6.829], [12.555, 11.352, 1.429], [9.642, 1.321, 1.01], [10.208, 4.411, 12.518], [6.665, 6.922, 6.973], [8.591, 8.276, 11.842], [7.921, 2.249, 11.028], [3.165, 8.302, 2.042], [5.401, 9.735, 0.017], [1.61, 9.388, 11.152], [2.639, 12.41, 11.256], [1.034, 11.353, 4.477], [4.214, 3.232, 6.282], [11.811, 7.29, 11.517], [9.36, 7.155, 2.189], [8.419, 10.625, 1.497], [6.549, 0.808, 2.948], [5.742, 4.648, 9.307], [7.644, 11.319, 10.767], [4.892, 2.197, 0.113]], "Si": [[3.128, 0.664, 9.452], [7.465, 10.003, 12.442], [9.821, 2.388, 11.868], [11.721, 4.346, 6.979], [10.469, 1.096, 6.482], [1.231, 12.423, 2.666], [12.358, 9.083, 10.41], [0.187, 6.449, 8.537]]}}, "run_times": ["a learned potential's quench at 0.5 K/ps in LAMMPS, 4 melts to a run, 4 runs (400 atoms): 5,071 to 6,707 s each on 4 vCPUs (AMD EPYC, Intel Xeon).", "a learned potential's quench of 6 small cells in LAMMPS (80 atoms): 286 s on 4 vCPUs (AMD EPYC).", "r²SCAN-D3 relaxation, 6 runs (78 to 80 atoms): 47 to 226 s each on 16 vCPUs (AMD EPYC, Intel Xeon).", "r²SCAN-D3 single point, 6 runs (78 to 80 atoms): 17 to 38 s each on 16 vCPUs (AMD EPYC, Intel Xeon).", "HSE06 single point, 6 runs (78 to 80 atoms): 23 to 70 s each on 16 vCPUs (AMD EPYC, Intel Xeon)."]}